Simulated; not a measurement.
{"property": "migration barrier, by several methods", "host": "AlAs", "host_structure": "zinc-blende", "defect": "interstitial Hf", "charge": 1, "unpaired_electrons": 3, "definition": "The highest point of the lowest path that was found on which the guest can travel without end in at least one direction, counted from the defect's lowest form (a form is a relaxed local minimum), at a fixed charge and spin. As for diffusion in equilibrium, the path needn't pass through that form, though a guest that starts there has to get out of it first. The guest may take a host atom's site while that atom stays beside it (within 3.3 Å for the lowest form, unless the path has a lower one, and about 4.7 Å on the way, or 0.3 Å more in the larger cell). It leaves out the energy to form the defect, and any trapping at others. That path is r²SCAN's, for travel in all three dimensions. A rough first look in r²SCAN tried the charges +4, +3, +2, +1 and 0. This one was taken as the lowest of those over part of the gap. It needn't be the stable one at a given Fermi level.", "in_every_method": "The structures are r²SCAN's, in fixed supercells on the host's r²SCAN lattice, and the other methods' values are at those. A method shares the doubts of those that it builds on. There is no zero-point, thermal or spin–orbit term, and the two functionals have no added dispersion term. The number of unpaired electrons is held. A charged cell has a uniform background, and no correction, which would nearly cancel in a barrier.", "check_against_measurements": "The measured barriers were of guests and vacancies, mostly in silicon, all under 2.1 eV, and none of a halogen. RPA+ and CCSD(T) came no nearer than r²SCAN. The search can miss a lower form or path, which no later method would mend, and a measured barrier can include trapping or be along a harder direction.", "methods": [{"method": "r²SCAN", "program": "dft", "how": "Plane-wave PAW DFT, on the host's r²SCAN lattice, with the supercell fixed and all atoms free. Forms were relaxed from many starts and joined by climbing-image elastic bands, in r²SCAN at 420 eV, in 64 sites with 2×2×2 k-points. The search then went on from its low forms and hops in 216 sites with one mean-value k-point. In all it took 173 relaxations and 112 bands in r²SCAN. r²SCAN's barrier is from single points on the deciding structures, at 520 eV with 2×2×2 k-points. Those runs were made earlier, and aren't among the times below.", "known_error": "It missed 20 measured barriers in covalent semiconductors by 0.11 eV on average (at worst 0.75 too low).", "doubts": ["Some of these results are doubtful; see the notes after them."], "barrier_eV": 2.07, "notes_on_the_results": {"doubts": ["If the spin changes on the way, to 1 unpaired electrons, the barrier in r²SCAN could be as low as 1.39 eV. The crossing between the spins wasn't calculated."]}}, {"method": "HSE06", "program": "dft", "how": "r²SCAN's value, plus the change from r²SCAN to HSE06 in self-consistent single points, in 64 sites at 520 eV with 2×2×2 k-points.", "known_error": "It missed 20 measured barriers in covalent semiconductors by 0.14 eV on average (at worst 0.76 too low).", "barrier_eV": 2.08}, {"method": "RPA+ on r²SCAN's orbitals", "program": "dft", "how": "r²SCAN's value, plus the change from r²SCAN to exact exchange with random-phase correlation and a local short-range correction, evaluated once on r²SCAN's orbitals. That is for the whole cell of 64 sites at 500 eV, without the cores' correlation, at the one k-point (½, ½, 0).", "known_error": "It missed 19 measured barriers in covalent semiconductors by 0.11 eV on average (at worst 0.78 too low). Another k-point moved its change by up to 0.24 eV in a test with a small gap, and by 0.03 or less in four others.", "barrier_eV": 2.19, "each_run_with_its_scf": ["23.1 minutes on 32 vCPUs, with 24 GiB", "22.4 minutes on 32 vCPUs, with 24 GiB"]}, {"method": "RPA+ on HSE06's orbitals", "program": "dft", "how": "HSE06's value, plus the change from HSE06 to exact exchange with random-phase correlation and a local short-range correction, evaluated once on HSE06's orbitals. That is for the whole cell of 64 sites at 500 eV, without the cores' correlation, at the one k-point (½, ½, 0).", "known_error": "It missed 20 measured barriers in covalent semiconductors by 0.11 eV on average (at worst 0.77 too low). Other k-points moved its change by up to 0.05 eV in five hops in Si and Ge.", "barrier_eV": 2.16, "each_run_with_its_scf": ["27.7 minutes on 32 vCPUs, with 36 GiB", "38.8 minutes on 32 vCPUs, with 36 GiB"]}, {"method": "CCSD(T) embedded in RPA+", "program": "dft", "how": "The value in RPA+ on HSE06's orbitals, plus the change when coupled cluster with singles, doubles and perturbative triples replaces it for a region around the defect, in the same cell and at the same k-point. It keeps about 8 to 11 virtual natural orbitals for each occupied one, with an MP2 correction for more. The rest of the crystal stays in RPA+.", "known_error": "It missed 20 measured barriers in covalent semiconductors by 0.11 eV on average (at worst 0.73 too low). A larger region or more virtual orbitals moved it by up to 0.03 eV in five simple closed-shell hops.", "why_null": "It wasn't run, since a region of whole shells, with all the nearest neighbours of the atoms that change, would have over about 33 occupied orbitals, the limit that was set for these machines' memory.", "barrier_eV": null}], "structures": {"about": "r²SCAN's places in the smaller cell, in Å, of the atoms near the change, at the minimum and then at the saddle, where like atoms are paired by nearness. The saddle needn't lie beside the minimum, so the arrows needn't show a single hop, and an atom's periodic image may be nearer to the guest than the place that is shown.", "unit_cell_ang": [[5.678, 0.0, 0.0], [0.0, 5.678, 0.0], [0.0, 0.0, 5.678]], "supercell_ang": [[0.0, -11.356, 0.0], [-11.356, 0.0, 0.0], [0.0, 0.0, -11.356]], "atoms": ["Hf 0.00 0.00 0.00 → 1.26 -0.86 0.86", "Al 1.54 -1.54 1.54 → 0.16 -2.59 2.59", "As 2.92 -2.91 2.91 → 2.73 -2.69 2.69", "As 2.86 0.00 0.00 → 3.22 0.27 -0.28", "As 0.00 -2.86 0.00 → -0.07 -2.99 -0.02", "As 0.00 0.00 2.85 → -0.07 0.02 2.99", "Al -1.54 1.55 1.54 → -1.42 1.35 1.38", "Al -1.54 -1.54 -1.55 → -1.42 -1.38 -1.35", "Al 1.54 1.54 -1.55 → 1.47 1.51 -1.51", "Al 1.40 -4.28 4.28 → 1.46 -4.27 4.27", "Al -1.43 -4.26 1.43 → -1.54 -4.42 1.42", "Al -1.43 -1.43 4.25 → -1.54 -1.42 4.41", "As -2.86 0.00 0.00 → -2.90 -0.01 0.00", "As 0.00 2.86 0.00 → 0.03 2.80 0.01", "As 0.00 0.00 -2.86 → 0.03 -0.01 -2.80", "As -2.84 -2.84 2.84 → -2.86 -2.84 2.84", "As 0.00 -5.68 2.83 → 0.00 -5.72 2.85", "As 0.00 -2.83 5.67 → 0.00 -2.86 5.72"]}, "run_times": ["r²SCAN single point, in the DFT code, 2 runs (65 atoms): 124 to 159 s each on 16 vCPUs (Intel Xeon).", "HSE06 single point, in the DFT code, 2 runs (65 atoms): 362 to 449 s each on 16 vCPUs (AMD EPYC).", "RPA+ single point on r²SCAN's orbitals, in the DFT code, 2 runs (65 atoms): 1,344 to 1,390 s each on 32 vCPUs (AMD EPYC).", "RPA+ single point on HSE06's orbitals, in the DFT code, 2 runs (65 atoms): 1,665 to 2,327 s each on 32 vCPUs (AMD EPYC, Intel Xeon)."]}